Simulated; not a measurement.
{"formula": "K5Zr2F13", "space_group": "C2/m", "property": "Bader charges", "method": {"name": "r²SCAN, with Bader's analysis of the density", "program": "our DFT code", "known_error": "In our tests on over 100 crystals, our DFT code's and VASP's mean charges of an element differed by 0.01 e in the median, and by about 0.3 e at most, in perchlorates, where our DFT code's match a calculation with all the electrons."}, "notes": ["A Bader charge is not an oxidation state: in a salt it's usually smaller, and in an alloy it also counts how the atoms share the space.", "Our own script averages the atoms' charges, and gives any maximum of the density on a bond between two like atoms of a non-metal or metalloid to those atoms.", "The remaining notes are on the crystal's structure and ground state.", "The gap of a halide in r²SCAN is typically 25 to 35% too narrow, by our tests."], "values": {"mean_charges_e": {"K": 0.9, "Zr": 2.88, "F": -0.79}, "mean_basin_volumes_Å3": {"K": 19.1, "Zr": 9.8, "F": 16.1}}, "structure": {"cell": {"a": 12.521, "b": 6.079, "c": 8.983, "beta": 97.51}, "sites": [["K", "2a", 0, 0, 0], ["K", "4i", 0.1551, 0, 0.4282], ["K", "4i", 0.2788, 0, 0.8422], ["Zr", "4i", 0.4265, 0, 0.2635], ["F", "2d", 0, 0.5, 0.5], ["F", "8j", 0.0506, 0.2823, 0.252], ["F", "8j", 0.1326, 0.2956, 0.9114], ["F", "8j", 0.1723, 0.284, 0.6414]], "relaxed_in": "r²SCAN", "starting_structure": "a guess, made by putting other elements into another crystal's structure, and relaxing or resizing it with learned potentials"}, "ground_state": {"method": "r²SCAN", "program": "our DFT code", "energy_above_hull_meV_per_atom": 1, "magnetic_order": "none"}, "notes_on_the_results": {"notes": ["The basins leave out 4% of the cell, where the density is under 0.001 electrons per bohr³."]}, "run_times": {"this_property": ["Our DFT code, r²SCAN single point with Bader charges (20 atoms, 120 k-points): 12 s on 16 vCPUs (AMD EPYC)."]}}